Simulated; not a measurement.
{"property": "local vibrational modes of a defect", "host": "α-Al₂O₃", "formula": "Al2O3", "defect": "C on a site of Al paired with an interstitial O", "symbol": "C_Al–O_i", "charge": "-3", "space_group_of_the_host": "R-3c", "series": ["Local modes of C on a site of Al paired with another defect, in α-Al₂O₃", "Local modes of C_Al–O_i in α-Al₂O₃, by charge", "Local modes of C_Al–O_i(-3) across hosts"], "method": "Every value is calculated by DFT, and not measured, in the plane-wave PAW program VASP 6.6.1, and is in the meta-GGA r²SCAN unless it's under another method's name. The cell has 80 sites, on the lattice of r²SCAN in our DFT code, with one mean-value k-point, a cutoff of 500 eV and the PAW files Al, C_GW_new and O_GW_new. Its charge has a uniform background, and its forces no correction for that. Each run began with a rough one in PBEsol, from neutral atoms, whose mismatch in charge can set off a BRMIX warning there. The form and spin that it starts from were the lowest at this charge in HSE06, in a search of many sites, shapes and spins in our DFT code, on an earlier build, in which this charge is stable for some Fermi levels. That leaves out states whose carrier spreads into the host's bands. Such a search misses a lower form in about 4% of cases. r²SCAN relaxed that start, and moved each light atom (C#2 and O#1) by ±0.02 Å along three axes. The other force constants began as the perfect supercell's in r²SCAN, with guessed springs for new bonds. Those that a local mode needs were then calculated, by further moves along it, until at least 95% of it lay along calculated moves. That analysis is by our own code. To compare methods, the screened hybrid HSE06 and the GGAs PBEsol and RPBE were each set to relax the defect in that cell, and to move it there along the highest of those modes, up to three (only the highest of a degenerate set), allowing for a small change in their shape. All keep that one lattice. Each method's own would change its values. There is no dispersion term, spin–orbit coupling, temperature or zero-point expansion of the lattice.", "lab_check": "For modes of heavier atoms, r²SCAN passed a check against 45 measured lines in semiconductors, with none in an oxide. It found no mode for one. Its harmonic values of the rest were 2.0% off on average and 9% at worst, and its changes between defects in one host were 8% off, with the right sign in 269 of the 270 that were over 3%. HSE06 was about 2% off, and PBEsol and RPBE 3 to 4% too low. Over both H and heavier atoms, 45 isotope shifts were 4.6% off. Most of the measured lines were read in abstracts, reviews and tables, and no mode in a gap of the host's bands was among them.", "known_error": "In 95 defects in oxides, nitrides and other crystals with wide gaps, a cell of about twice this size changed local modes by 0.5% on average and 2.6% at most, but for one that relaxed otherwise. A 2×2×2 k-mesh changed those of about 120 defects by 0.2% on average and 3% at most. Harder PAW files at 950 eV changed 115 defects' modes by 0.5% on average and 7% at most. Moving every atom changed three defects' by at most 0.2%. A mode near a band's edge can count as local in one cell and not in another, and one can be missed if it's weakly localised, above all in a gap, or if it lies mostly on a displaced neighbour. Under 1,000 cm⁻¹ HSE06's values, which come from its forces, are now and then rough. ", "definitions": "A local mode here lies outside the perfect crystal's phonon bands (over 1% above their top, or in a gap and 2.5% clear of them), and has at least 30% of its kinetic energy on the light atoms and their neighbours. The defect's other atoms may have modes of their own, which are given apart, and only where they were calculated and lie over 2% above the bands. The point group is that of the atoms within about 3 Å of the defect, to 0.05 Å. Modes that it makes degenerate are given as one, at their mean, since the cell's shape and its k-points can split them, and can lower the point group too. Wavenumbers are harmonic unless they're called anharmonic, and are for each element's commonest isotope. Whether a mode shows in infrared absorption or Raman scattering isn't calculated. A light atom's force constants and own wavenumbers are with every other atom held, along its three principal axes, and aren't lines of a spectrum. Its quartiles are those of the wavenumbers among which its kinetic energy along that axis is shared once all atoms move. Inside the host's bands these are rough, since they rest mostly on the perfect crystal's force constants, and are no sharp lines. A small v is a vacancy.", "structure_in_r²SCAN": {"shape": "One O lies between the sites, with 1 C at 1.24 Å, 2 Al at 1.89 to 2.03 Å and 6 O at 2.06 to 2.44 Å. One C lies 0.60 Å from a 4-fold site of O, with 2 O at 1.24 to 1.27 Å and 1 Al at 1.86 Å. A 6-fold site of Al is empty, 2.36 Å from the O and 1.73 Å from the C. Those two atoms are 1.24 Å apart. Of the host's other atoms, these have drawn apart: Al–O from 1.97 to 2.79 Å.", "point_group": "C1", "atoms_Å": {"O#1": "0.000 0.000 0.000", "C#2": "0.800 -0.897 -0.312", "O#3": "0.657 -1.205 -1.540", "Al#4": "2.361 -1.125 0.666", "Al#5": "-0.264 0.487 -1.810", "Al#6": "-0.082 0.354 2.001"}, "largest_force_left_eV/Å": 0.01}, "electrons_in_r²SCAN": {"net_spin_μB": 0, "least_gap_within_one_spin_at_the_k_point_eV": 4.48, "energies_of_other_net_spins_above_it_unrelaxed_eV": {"2 μB": 3.61}}, "top_of_the_host's_phonon_bands_in_r²SCAN": "877 cm⁻¹, from the force constants of a perfect cell of 190 sites. Those lack the long-range field of the longest longitudinal optical waves, which may lie higher, or in a gap. Without that field a gap among the optical bands can also close, and a mode in it then isn't listed.", "local_modes": [{"r²SCAN_wavenumber_cm⁻¹": 1647, "degeneracy": 1, "lies": "88% above the host's phonon bands", "motion": "It's shared by O#1 and C#2.", "shares_of_its_kinetic_energy": {"C#2": 0.61, "O#1": 0.35}, "moves_for_a_longest_of_1": {"O#1": "-0.45 0.46 0.13", "C#2": "0.78 -0.62 0.11", "O#3": "-0.04 0.00 -0.15", "Al#4": "-0.07 0.00 -0.04"}, "changes_of_bonds_with_those_moves": {"O#1–C#2": 1.58, "C#2–O#3": 0.19, "C#2–Al#4": -0.87, "O#1–Al#6": -0.22}, "direction_of_C#2's_move": "84° from the c axis", "isotopes_in_r²SCAN": [{"change": "¹³C in place of ¹²C at C#2", "wavenumber_cm⁻¹": 1608, "shift_cm⁻¹": -39.1}, {"change": "¹⁸O in place of ¹⁶O at O#1", "wavenumber_cm⁻¹": 1615, "shift_cm⁻¹": -31.4}], "by_method_cm⁻¹": {"r²SCAN": 1647, "HSE06": 1697, "PBEsol": 1617, "RPBE": 1607}, "methods'_range_as_%_of_their_mean": 5.5}, {"r²SCAN_wavenumber_cm⁻¹": 1553, "degeneracy": 1, "lies": "77% above the host's phonon bands", "motion": "It mainly stretches O#3–C#2.", "shares_of_its_kinetic_energy": {"C#2": 0.63, "O#3": 0.32, "O#1": 0.02}, "moves_for_a_longest_of_1": {"O#1": "0.09 -0.11 -0.09", "C#2": "0.11 0.29 0.95", "O#3": "-0.08 -0.15 -0.60", "Al#4": "-0.06 0.01 -0.02"}, "changes_of_bonds_with_those_moves": {"O#1–C#2": -0.54, "C#2–O#3": 1.62, "C#2–Al#4": -0.63}, "direction_of_C#2's_move": "18° from the c axis", "isotopes_in_r²SCAN": [{"change": "¹³C in place of ¹²C at C#2", "wavenumber_cm⁻¹": 1515, "shift_cm⁻¹": -38.2}, {"change": "¹⁸O in place of ¹⁶O at O#1", "wavenumber_cm⁻¹": 1550, "shift_cm⁻¹": -3.0}, {"change": "¹⁸O in place of ¹⁶O at O#3", "wavenumber_cm⁻¹": 1525, "shift_cm⁻¹": -27.9}], "by_method_cm⁻¹": {"r²SCAN": 1553, "HSE06": 1597, "PBEsol": 1533, "RPBE": 1527}, "methods'_range_as_%_of_their_mean": 4.5}, {"r²SCAN_wavenumber_cm⁻¹": 1017, "degeneracy": 1, "lies": "16% above the host's phonon bands", "shares_of_its_kinetic_energy": {"O#3": 0.39, "O#1": 0.33, "C#2": 0.14, "Al#4": 0.07}, "moves_for_a_longest_of_1": {"O#1": "-0.15 0.44 0.79", "C#2": "-0.58 0.11 -0.37", "O#3": "0.49 -0.49 -0.72", "Al#4": "0.29 -0.03 0.16"}, "changes_of_bonds_with_those_moves": {"O#1–C#2": 0.25, "C#2–O#3": 0.36, "C#2–Al#4": 1.03, "O#1–Al#5": 0.63, "O#1–Al#6": -0.89}, "direction_of_O#1's_move": "30° from the c axis", "isotopes_in_r²SCAN": [{"change": "¹³C in place of ¹²C at C#2", "wavenumber_cm⁻¹": 1011, "shift_cm⁻¹": -6.0}, {"change": "¹⁸O in place of ¹⁶O at O#1", "wavenumber_cm⁻¹": 998, "shift_cm⁻¹": -18.9}, {"change": "¹⁸O in place of ¹⁶O at O#3", "wavenumber_cm⁻¹": 994, "shift_cm⁻¹": -23.0}], "by_method_cm⁻¹": {"r²SCAN": 1017, "HSE06": 1023, "PBEsol": 983, "RPBE": 985}, "methods'_range_as_%_of_their_mean": 4.0}], "light_atoms_in_r²SCAN": [{"atom": "C#2", "neighbours_Å": {"O#1": 1.242, "O#3": 1.273, "Al#4": 1.856}, "principal_axes": [{"axis": "0.77 -0.48 0.43", "force_constant_eV/Å²": 82.1, "own_wavenumber_cm⁻¹": 1364, "quartiles_cm⁻¹": [860, 1650, 1650]}, {"axis": "0.17 -0.48 -0.86", "force_constant_eV/Å²": 70.8, "own_wavenumber_cm⁻¹": 1267, "quartiles_cm⁻¹": [480, 1550, 1550]}, {"axis": "-0.61 -0.73 0.29", "force_constant_eV/Å²": 13.6, "own_wavenumber_cm⁻¹": 556, "quartiles_cm⁻¹": [450, 550, 640]}]}, {"atom": "O#1", "neighbours_Å": {"C#2": 1.242, "Al#5": 1.893, "Al#6": 2.034}, "principal_axes": [{"axis": "-0.64 0.69 0.33", "force_constant_eV/Å²": 74.4, "own_wavenumber_cm⁻¹": 1125, "quartiles_cm⁻¹": [380, 1020, 1650]}, {"axis": "0.41 -0.05 0.91", "force_constant_eV/Å²": 26.6, "own_wavenumber_cm⁻¹": 673, "quartiles_cm⁻¹": [350, 650, 780]}, {"axis": "0.65 0.72 -0.26", "force_constant_eV/Å²": 12.6, "own_wavenumber_cm⁻¹": 464, "quartiles_cm⁻¹": [210, 340, 630]}]}], "bonds_by_method_Å": {"mean from C#2 to O#1 and O#3": {"r²SCAN": 1.258, "HSE06": 1.251, "PBEsol": 1.263, "RPBE": 1.266}, "O#1–C#2": {"r²SCAN": 1.242, "HSE06": 1.235, "PBEsol": 1.248, "RPBE": 1.252}}, "host_crystal": {"primitive_cell_Å": ["-4.7596 0.0000 0.0000", "2.3798 -4.1219 0.0000", "-2.3798 1.3740 4.3321"], "supercell_matrices": {"80 sites": [[-2, -2, 0], [-2, 0, 0], [0, 0, -2]]}}, "run_times": ["r²SCAN relaxation, force constants and local modes, in VASP, in the small cell (81 atoms): 1,620 s on 16 vCPUs (AMD EPYC).", "HSE06 relaxation and displacements, in VASP, in the small cell (81 atoms): 2,277 s on 16 vCPUs (Intel Xeon).", "PBEsol relaxation and displacements, in VASP, in the small cell (81 atoms): 494 s on 16 vCPUs (AMD EPYC).", "RPBE relaxation and displacements, in VASP, in the small cell (81 atoms): 342 s on 16 vCPUs (AMD EPYC).", "r²SCAN single point at another spin, in VASP, in the small cell (81 atoms): 105 s on 16 vCPUs (AMD EPYC)."]}